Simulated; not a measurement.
{"series": "Adsorption of the hydrides of Ge, As, Se and Br on bare hexagonal La₂O₃(0001)", "what_changes": "the element", "about": "These values are gathered from the members' own records, and the series may have further members that aren't given here. A pair of members is compared in the methods that have both. The methods disagree on it if two put it in opposite orders, each by more than any stated margin, and it's otherwise too close to tell if one is within that margin. Signs are counted likewise. A percentage is null where the mean size is within the margin. Agreement between methods doesn't show that they're right.", "quantities": [{"quantity": "adsorption energy, in eV", "methods_and_checks": ["Plane-wave PAW DFT, with one adsorbate in a periodic slab's cell. A learned potential proposed the poses, r²SCAN+rVV10 relaxed the best, and the other functionals took its lowest structure, which they relaxed again on metals and left as it was elsewhere, so another form may be lower in them. Each value is for the lowest structure found in which the adsorbate stays whole, counted from the clean slab and the free adsorbate, and is negative for binding. A member that reacted in every start, or in effect in its lowest structure, is missing. Reactions weren't searched for and no barrier was calculated, so a member with no remark on a lower product may be only metastable too. Members can also differ in their cell, as each one's coverage shows, and unlike surfaces in their slab's thickness and in how fully they're ended."], "members": [{"member": "GeH4", "note": "0.8 per nm²; H partly bonded to the surface's La at 2.81 Å; its class is unchecked against measurements", "r²SCAN+rVV10": -0.31, "rev-vdW-DF2": -0.24, "RPBE-D3": -0.27, "HSE06-D3": -0.43, "ωB97M-V": -0.33}, {"member": "AsH3", "note": "0.8 per nm²; As bonded to the surface's La at 3.37 Å; its class is unchecked against measurements", "r²SCAN+rVV10": -0.36, "rev-vdW-DF2": -0.3, "RPBE-D3": -0.33, "HSE06-D3": -0.51, "ωB97M-V": -0.38}, {"member": "HBr", "note": "0.8 per nm²; Br bonded to the surface's La at 3.37 Å; the search also met a lower product of a reaction, at -2.11 eV in r²SCAN+rVV10; its class is unchecked against measurements", "r²SCAN+rVV10": -0.32, "rev-vdW-DF2": -0.27, "RPBE-D3": -0.22, "HSE06-D3": -0.39, "ωB97M-V": -0.3}], "agreement": {"margin": 0.05, "all methods": {"on_each_member's_sign": {"agree": 3, "disagree": 0}, "on_each_pair's_order": {"agree": 0, "disagree": 0, "too_close_to_tell": 3}}, "rev-vdW-DF2 against r²SCAN+rVV10": {"on_each_member's_sign": {"agree": 3, "disagree": 0}, "on_each_pair's_order": {"agree": 0, "disagree": 0, "too_close_to_tell": 3}, "mean_difference": 0.06, "mean_absolute_difference_as_percent_of_the_mean_size": 18.2, "mean_absolute_difference_in_changes_between_members_as_percent_of_their_mean_size": null}, "RPBE-D3 against r²SCAN+rVV10": {"on_each_member's_sign": {"agree": 3, "disagree": 0}, "on_each_pair's_order": {"agree": 0, "disagree": 0, "too_close_to_tell": 3}, "mean_difference": 0.0567, "mean_absolute_difference_as_percent_of_the_mean_size": 17.2, "mean_absolute_difference_in_changes_between_members_as_percent_of_their_mean_size": null}, "HSE06-D3 against r²SCAN+rVV10": {"on_each_member's_sign": {"agree": 3, "disagree": 0}, "on_each_pair's_order": {"agree": 0, "disagree": 0, "too_close_to_tell": 3}, "mean_difference": -0.113, "mean_absolute_difference_as_percent_of_the_mean_size": 34.3, "mean_absolute_difference_in_changes_between_members_as_percent_of_their_mean_size": null}, "ωB97M-V against r²SCAN+rVV10": {"on_each_member's_sign": {"agree": 3, "disagree": 0}, "on_each_pair's_order": {"agree": 0, "disagree": 0, "too_close_to_tell": 3}, "mean_difference": -0.00667, "mean_absolute_difference_as_percent_of_the_mean_size": 6.1, "mean_absolute_difference_in_changes_between_members_as_percent_of_their_mean_size": null}}}]}